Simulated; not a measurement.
{"material": "amorphous Ge₂₂As₁₉Si₁₅Se₄₄", "family": "chalcogenide glasses", "design": {"Ge": 22, "As": 19, "Sb": 0, "Si": 15, "Ga": 0, "chalcogens": {"Se": 100}}, "nominal_atomic_percent": {"Ge": 22, "As": 19, "Si": 15, "Se": 44.0}, "method": "One small cell of this glass, which a learned potential quenched from the melt. r²SCAN-D3 in the DFT code relaxed the atoms without spin, in a cell whose volume the potential had set, and HSE06 was run on the result. A gap lies between a cell's highest filled and lowest empty levels at Γ. The gap without tail states leaves about four orbitals per hundred atoms out of each band. The formation energy is from the elements' crystals, with no correction. The quench is many orders of magnitude faster than any real melt's, and the glass has no hydrogen or pores, so a deposited film may be denser or lighter. This composition may crystallise or unmix when it is really melted. In tests r²SCAN-D3 lowered the potential's resting cells by 20 to 75 meV/atom, so the potential's structures are approximate.", "check_against_measurements": "None of these values has been checked against measurements.", "atoms_in_the_cell": {"As": 16, "Ge": 18, "Se": 36, "Si": 12}, "shows_crystalline_order": false, "formation_energy_ev_per_atom": -0.145, "r2scan_gap_ev": 0.533, "r2scan_gap_without_tail_states_ev": 1.553, "hse06_gap_ev": 0.825, "hse06_gap_without_tail_states_ev": 1.972, "relaxation": {"converged": true, "steps": 8, "energy_change_ev": -1.524, "largest_force_left_ev_per_angstrom": 0.039}, "structure_from_the_learned_potential": {"cubic_cell_side_angstrom": 13.213, "positions_angstrom": {"As": [[5.016, 8.373, 6.497], [10.758, 13.129, 11.76], [8.349, 5.989, 7.621], [8.244, 2.498, 5.92], [11.78, 6.124, 8.355], [9.725, 5.795, 9.671], [3.076, 0.356, 1.46], [10.456, 5.649, 6.307], [1.043, 3.984, 0.294], [0.531, 12.103, 4.575], [11.464, 1.885, 12.978], [10.536, 3.196, 6.296], [2.226, 1.642, 7.054], [11.81, 0.265, 8.198], [2.703, 7.622, 7.121], [13.052, 4.083, 8.883]], "Ge": [[1.341, 3.956, 6.783], [0.101, 0.695, 6.212], [12.127, 2.221, 4.547], [5.534, 4.708, 0.059], [7.652, 12.282, 4.778], [12.668, 5.862, 0.327], [3.018, 5.143, 12.585], [12.844, 13.02, 10.433], [5.274, 5.939, 3.444], [9.835, 10.292, 2.878], [0.651, 10.948, 0.17], [11.323, 11.438, 0.339], [9.65, 3.244, 12.1], [2.781, 12.87, 3.865], [6.275, 11.954, 11.798], [9.866, 6.258, 2.174], [13.141, 3.023, 11.5], [3.412, 11.467, 0.083]], "Se": [[0.468, 10.877, 10.906], [5.774, 10.678, 0.82], [8.087, 1.066, 9.65], [12.561, 10.23, 7.66], [9.76, 3.836, 2.885], [5.695, 8.563, 8.785], [3.19, 5.427, 6.284], [7.874, 2.166, 0.135], [3.002, 4.919, 10.176], [7.728, 10.009, 3.901], [1.646, 8.548, 5.15], [0.28, 4.199, 4.684], [7.457, 6.333, 4.607], [4.0, 8.4, 11.68], [0.216, 7.717, 12.183], [10.598, 12.491, 2.387], [10.315, 5.543, 12.861], [5.976, 3.558, 3.105], [3.548, 1.59, 5.074], [4.061, 11.893, 10.988], [2.876, 8.212, 1.799], [7.94, 10.64, 10.63], [5.481, 3.344, 8.008], [9.258, 9.145, 7.643], [1.433, 1.297, 10.781], [6.357, 6.972, 1.175], [4.456, 11.152, 4.121], [9.972, 9.453, 0.654], [12.323, 6.599, 2.51], [6.589, 5.318, 11.078], [0.748, 0.116, 1.042], [6.413, 11.877, 7.251], [2.774, 11.31, 7.608], [11.288, 9.194, 4.435], [9.971, 12.474, 5.876], [4.761, 2.076, 11.436]], "Si": [[7.74, 3.707, 7.888], [7.901, 4.135, 4.161], [10.683, 10.372, 6.303], [5.069, 3.949, 10.144], [4.588, 10.711, 6.359], [4.821, 8.582, 0.601], [9.289, 3.226, 9.672], [2.352, 7.411, 12.919], [7.338, 10.128, 8.486], [6.867, 1.135, 11.58], [11.252, 2.568, 8.502], [1.12, 10.507, 6.203]]}}, "structure_relaxed_by_dft": {"cubic_cell_side_angstrom": 13.213, "positions_angstrom": {"As": [[4.946, 8.28, 6.436], [10.882, 13.09, 11.654], [8.402, 6.044, 7.622], [8.238, 2.528, 5.9], [11.795, 6.189, 8.451], [9.713, 5.855, 9.712], [3.088, 0.38, 1.572], [10.529, 5.678, 6.339], [1.101, 3.854, 0.185], [0.412, 12.173, 4.63], [11.612, 1.908, 12.755], [10.57, 3.208, 6.223], [2.365, 1.479, 7.215], [11.714, 0.218, 8.065], [2.652, 7.686, 7.272], [12.943, 4.056, 8.976]], "Ge": [[1.515, 3.838, 7.083], [0.132, 0.847, 6.25], [12.309, 2.462, 4.511], [5.735, 4.616, 0.159], [7.482, 12.331, 4.672], [12.743, 5.738, 0.318], [3.142, 5.071, 12.707], [12.878, 12.983, 10.185], [5.403, 6.142, 3.575], [9.826, 10.307, 2.792], [0.665, 11.203, 13.143], [11.384, 11.447, 0.329], [9.672, 3.206, 12.093], [2.682, 12.862, 3.939], [6.156, 11.96, 11.795], [9.99, 6.147, 2.265], [0.13, 2.992, 11.328], [3.279, 11.525, 0.152]], "Se": [[0.599, 10.882, 10.701], [5.643, 10.728, 0.769], [8.226, 1.004, 9.904], [12.334, 10.249, 7.578], [9.645, 3.744, 2.824], [5.766, 8.441, 8.69], [3.331, 5.423, 6.842], [8.046, 2.05, 0.292], [3.075, 4.913, 10.283], [7.628, 10.133, 3.587], [1.463, 8.412, 5.259], [0.315, 4.484, 5.17], [7.646, 6.336, 4.606], [3.972, 8.377, 11.595], [0.255, 7.638, 12.165], [10.698, 12.482, 2.359], [10.375, 5.516, 12.868], [5.769, 3.676, 3.286], [3.498, 1.571, 5.094], [3.905, 12.008, 11.067], [2.931, 8.237, 1.73], [7.787, 10.593, 10.625], [5.572, 3.175, 8.13], [9.048, 9.243, 7.503], [1.49, 1.294, 10.454], [6.44, 7.048, 1.137], [4.266, 11.052, 4.148], [10.059, 9.458, 0.57], [12.516, 6.398, 2.528], [6.687, 5.328, 11.101], [0.855, 0.331, 0.79], [6.19, 11.879, 7.23], [2.609, 11.111, 7.679], [11.172, 9.147, 4.396], [9.783, 12.503, 5.622], [4.846, 2.118, 11.607]], "Si": [[7.76, 3.781, 7.864], [7.825, 4.121, 4.137], [10.505, 10.435, 6.165], [5.148, 3.957, 10.228], [4.412, 10.601, 6.365], [4.843, 8.5, 0.477], [9.271, 3.361, 9.656], [2.393, 7.321, 12.871], [7.194, 10.175, 8.46], [6.946, 1.139, 11.728], [11.168, 2.533, 8.448], [0.953, 10.457, 6.17]]}}, "run_times": ["a learned potential's quench at 0.5 K/ps in LAMMPS, 4 melts to a run, 4 runs (400 atoms): 6,859 to 6,954 s each on 4 vCPUs (AMD EPYC).", "a learned potential's quench of 6 small cells in LAMMPS (82 atoms): 356 s on 4 vCPUs (AMD EPYC).", "r²SCAN-D3 relaxation, 6 runs (77 to 82 atoms): 89 to 296 s each on 16 vCPUs (AMD EPYC, Intel Xeon).", "r²SCAN-D3 single point, 6 runs (77 to 82 atoms): 9 to 18 s each on 16 vCPUs (AMD EPYC, Intel Xeon).", "HSE06 single point, 6 runs (77 to 82 atoms): 23 to 42 s each on 16 vCPUs (AMD EPYC, Intel Xeon)."]}